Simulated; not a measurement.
{"formula": "ScZr3F15", "space_group": "R-3c", "property": "elastic stiffness", "method": {"name": "r²SCAN, from the stresses under strains of about 1% with the atoms relaxed, at 0 K", "program": "dft", "known_error": "In our tests of r²SCAN on semiconductors and insulators without moments, the bulk modulus was typically 6% from the measured one (167 crystals), and the shear modulus 4%, mostly too high (57)."}, "notes": ["The constants are the independent ones, in Voigt's notation, with x along a and y in the plane of a and b.", "The first three moduli are a polycrystal's, as Hill's means of Reuss's and Voigt's bounds, and they give the sound speeds and the Debye temperature. The hydrostatic bulk modulus is a single crystal's, in the limit of zero pressure. The minimum conductivity is Cahill's estimate of what vibrations alone would carry in the same solid fully disordered, at high temperature, and isn't the crystal's.", "An elastically stable crystal can still have unstable vibrations.", "The remaining notes are on the crystal's structure and ground state.", "The gap of a halide in r²SCAN is typically 25 to 35% too narrow, by our tests."], "caution": "Some of these results are doubtful; see the notes after them.", "structure": {"cell": {"a": 12.08, "c": 11.095}, "sites": [["Sc", "6a", 0, 0, 0.25], ["Zr", "18e", 0.4308, 0, 0.25], ["F", "18e", 0.7088, 0, 0.25], ["F", "36f", 0.0547, 0.4783, 0.6235], ["F", "36f", 0.077, 0.1584, 0.1448]], "relaxed_in": "r²SCAN", "starting_structure": "a guess, made by putting other elements into another crystal's structure, and relaxing or resizing it with learned potentials"}, "values": {"bulk_modulus_GPa": 101, "shear_modulus_GPa": 54.0, "young_modulus_GPa": 138, "poisson_ratio": 0.27, "elastically_stable": true, "elastic_constants_GPa": {"C11": 155, "C12": 55.0, "C13": 76.6, "C33": 193, "C44": 91.8, "C14": 41.1}, "density_g_per_cm3": 4.29, "hydrostatic_bulk_modulus_GPa": 99.3, "bulk_modulus_bounds_GPa": [99.3, 102], "shear_modulus_bounds_GPa": [41.8, 66.3], "universal_anisotropy_index": 3.0, "bulk_over_shear_modulus": 1.86, "young_moduli_along_x_y_z_GPa": [88.3, 88.3, 137], "linear_compressibilities_along_x_y_z_per_TPa": [4.05, 4.05, 1.96], "longitudinal_sound_speed_km_per_s": 6.35, "transverse_sound_speed_km_per_s": 3.55, "mean_sound_speed_km_per_s": 3.95, "debye_temperature_K": 510, "minimum_lattice_thermal_conductivity_W_per_m_K": 1.4}, "ground_state": {"method": "r²SCAN", "program": "dft", "energy_above_hull_meV_per_atom": 0, "magnetic_order": "none"}, "notes_on_the_results": {"notes": ["The crystal is so anisotropic that its polycrystal's shear modulus, and what follows from that, is only a rough guide."]}, "run_times": {"this_property": ["r²SCAN relaxation in a fixed cell for the elastic constants, 5 runs (38 atoms, 54 k-points): from 11 s (2 steps) to 37 s (5 steps) on 16 vCPUs (AMD EPYC), summing to 2.4 min."]}}